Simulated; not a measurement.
{"formula": "SrBr2·2H2O", "space_group": "C2/c", "property": "orbital make-up of the electronic states", "method": {"name": "r²SCAN, with Löwdin's projections of the states", "program": "our DFT code", "known_error": "In our tests on 61 crystals, our DFT code and VASP agreed within 0.05 eV on a centre and 1 point on a share nine times in ten, but another choice of orbitals often changes a share by 10 to 60% of itself, and typically moves a centre by 0.1 eV, or by 0.3 for an early metal's d and 0.7 for a metal's p."}, "notes": ["Our DFT code projects the states on free atoms' orbitals, made orthogonal by Löwdin's method, and our own script averages over energy, so counts and shares are approximate.", "A shell's centre is the mean energy of the middle 80% of its filled states, over all its element's atoms, and its marks are the means around their 10% and 90% points. Its count includes its share of the bonds, so a formally empty shell has one too.", "What a shell has below the lowest energy that is counted, as in the 2s bands of N, O and F, is left out, so its count can be short.", "Energies are from the valence-band top, and states are counted down to −12 eV. A shell may have gaps between its marks, so its centre is a mean and needn't be a level. Weight in a distant band can pull a mark far out, and the centre too.", "The shares of the highest filled and the lowest empty state are means over any states that are degenerate with them. Those within 0.3 eV can differ, since a flatter band nearby can outweigh that state.", "The empty d shell of Sr is projected on for the shares, and not for the counts.", "The d shell of Sr is wide enough to take in part of the neighbours' states, so its weight in the filled states can be too high.", "These states are calculated without spin–orbit coupling, which would split Br 4p.", "The remaining notes are on the crystal's structure and ground state.", "The gap in r²SCAN is typically 20 to 30% too narrow, by our tests."], "caution": "Some of these results are doubtful; see the notes after them.", "structure": {"cell": {"a": 9.749, "b": 6.985, "c": 8.125, "beta": 102.15}, "sites": [["Sr", "4e", 0, 0.1045, 0.25], ["O", "8f", 0.0135, 0.2122, 0.9437], ["H", "8f", 0.0702, 0.285, 0.6067], ["H", "8f", 0.0904, 0.2997, 0.9352], ["Br", "8f", 0.2051, 0.4636, 0.3171]], "relaxed_in": "r²SCAN", "starting_structure": "a guess, made by putting other elements into another crystal's structure, and relaxing or resizing it with learned potentials"}, "values": {"filled_shells": {"O 2p": {"electrons_per_atom": 5.0, "centre_eV": -4.9, "lower_mark_eV": -8.0, "upper_mark_eV": -2.4}, "H 1s": {"electrons_per_atom": 0.4, "centre_eV": -7.42, "lower_mark_eV": -8.1, "upper_mark_eV": -3.6}, "Br 4p": {"electrons_per_atom": 5.7, "centre_eV": -0.87, "lower_mark_eV": -1.6, "upper_mark_eV": -0.2}}, "shares_within_0.3_eV_of_the_valence_band_top_percent": {"Br 4p": 96, "O 2p": 2, "Sr 4d": 1, "H 1s": 1, "the rest": 1}, "shares_within_0.3_eV_of_the_conduction_band_bottom_percent": {"H 1s": 21, "Sr 4d": 5, "O 2p": 2, "Br 4p": 2, "the rest": 70}, "shares_of_the_highest_filled_state_percent": {"Br 4p": 98, "O 2p": 1, "Sr 4d": 1}, "shares_of_the_lowest_empty_state_percent": {"H 1s": 20, "Sr 4d": 5, "O 2p": 2, "the rest": 73}}, "ground_state": {"method": "r²SCAN", "program": "our DFT code", "energy_above_hull_meV_per_atom": 0, "magnetic_order": "none"}, "notes_on_the_results": {"notes": ["The rest of the states lies in shells that aren't named, such as most elements' outer s, or in no orbital, as between the atoms. At the conduction-band bottom it is so large that the named shells are a poor description. Most metals' empty p shells aren't projected on, so their neighbours' counts and shares take in part of that weight."]}, "run_times": {"this_property": ["Our DFT code, r²SCAN single point with density of states, 2 runs (18 atoms, 100 k-points, 700-point k-mesh for the density of states): 15 to 18 s each on 16 vCPUs (AMD EPYC).", "Of these, the runs added for the analysis of the shells (methods run: r²SCAN) used 4.0 vCPU-minutes.", "Of these, the runs added for the analysis of the band edges (methods run: r²SCAN) used 4.8 vCPU-minutes.", "A calculation may also rest on runs that weren't added for it."]}}